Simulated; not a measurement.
{"interface": "coincidence interface of Al3Sc(111) with Ru(0001)", "series": ["Clean interfaces of Al3Sc(111) with liners and caps", "Clean interfaces of conductors with Ru(0001)"], "method": "Plane-wave PAW r²SCAN in our DFT code, at 0 K, with a smooth cutoff centred on 450 eV. The cell is a superlattice of 124 atoms and 87 Å², with no vacuum. The wire, Al3Sc, has its own lattice, and its partner is strained to fit. The atoms and the period were relaxed with 3×3 k-points in the plane and 0.25 eV of Gaussian smearing. The works are from single points with 4×4 k-points and 0.2 eV, extrapolated to no smearing, each with a search for lower electronic states, magnetic ones included. The superlattice's k-points are staggered along z on purpose, for which our DFT code can warn of an asymmetric mesh. A parted cell has 13 Å of vacuum and a dipole correction, and was shaken and relaxed, with the atoms at the superlattice's second interface held. No reconstruction of a bare face was searched for. r²SCAN+rVV10, PBEsol and RPBE are single points on those structures, scaled to their own volumes of Al3Sc.", "search": "The learned potentials PET-MAD-XS and PET-MAD proposed forms of a slab, in three independent searches. They made 78 relaxations and 176 short anneals, over translations of one crystal and over the number of Al3Sc formula units at the interface. DFT's low forms then had 8 anneals of 20 ps on another learned potential. The orientation and the partner's termination were chosen, and not searched. The interface was kept sharp, so mixing and reaction weren't tried. The wire's termination was chosen too, and it kept its formula, though a real interface may be richer in one of its elements. r²SCAN relaxed 12 of the forms. The lowest (on the finer mesh, where several were close), or a more symmetric one within 0.03 eV of it, was closed into the superlattice, whose second interface is as cut. That was relaxed again when shaken. Nothing there was over 0.05 eV lower.", "known_errors": "On the same structures of nine interfaces with small repeats and no magnetic metal, two of them with compound wires, VASP's r²SCAN (with rVV10 for one), on other k-points, gave works of separation within 0.05 J/m², and within 1.4%, of our DFT code's. In 12 interfaces with elemental wires that were drawn at random, and in five on SiO2, further anneals of twice the length, from another seed, found no form over 0.05 eV lower. No conductor's thickness was tested. A real liner is often amorphous, off its formula, oxidised or mixed with the wire, and a small cell has no widely spaced misfit dislocations.", "lab_check": "This sort missed its lab check, of works of adhesion. Differences between pairs were off by 1.35 J/m², or 143% of their measured size. Ours was the weakest of the one to three interfaces that we calculated for a pair. Those are at 0 K, and their bare faces can be far more reactive than real ones, while most measurements were made hot.", "works": {"about": "The work of adhesion parts the two materials, and leaves a perfect face of Al3Sc. It's also the work of separation. The last work parts the wire itself, and leaves its 12 nearest atoms in the cell on the partner, in the nearest minimum.", "work_of_adhesion_J_m2": {"r²SCAN": 3.97, "r²SCAN+rVV10": 4.46, "PBEsol": 4.15, "RPBE": 3.33}, "work_of_parting_within_the_wire_J_m2": {"r²SCAN": 2.54, "r²SCAN+rVV10": 2.91, "PBEsol": 2.67, "RPBE": 2.12}, "weaker_cut_by_the_works_of_separation_and_of_parting": {"within the wire": ["r²SCAN", "r²SCAN+rVV10", "PBEsol", "RPBE"]}}, "r²SCAN": {"surface_cells_of_wire_and_partner": [3, 13], "angle_between_their_shortest_lattice_vectors_deg": 16.1, "wire_strain_percent": 0, "partner_principal_strains_percent": [2.7, 2.7], "wire_thickness_A": 14.1, "partner_thickness_A": 8.5, "wire_atoms_in_a_full_layer": 12, "wire_atoms_added_at_the_interface": 0, "wires_outer_layers": [{"atoms": 12, "spacing_from_the_partners_first_layer_A": 2.17}], "pairs_across_the_interface": {"Al-Ru": {"shortest_A": 2.42, "within_3.2_A": {"pairs_per_nm2": 31.1, "mean_A": 2.71}}, "Sc-Ru": {"shortest_A": 2.45, "within_3.79_A": {"pairs_per_nm2": 15.0, "mean_A": 3.11}}}, "layers": {"the wire's first layer": {"Al": {"atoms": 9, "bader_charge_e": 0.57, "range_of_heights_A": 0.05}, "Sc": {"atoms": 3, "bader_charge_e": 1.36, "range_of_heights_A": 0.07}}, "the partner's first layer": {"Ru": {"atoms": 13, "bader_charge_e": -0.7, "range_of_heights_A": 0.24}}, "the wire's middle": {"Al": {"atoms": 18, "bader_charge_e": -0.43}, "Sc": {"atoms": 6, "bader_charge_e": 1.27}}, "the partner's middle": {"Ru": {"atoms": 26, "bader_charge_e": 0.03}}}, "work_functions_of_the_bare_faces_eV": {"wire": 4.39, "partner, as strained": 4.88}, "with_more_or_fewer_of_the_wires_atoms": {"about": "These are on the relaxations' mesh, with atoms taken from or given to bulk Al3Sc. The search's slabs have only about 8 Å of the wire, with a free face, and could slide and rebuild.", "lowest_slab_found_by_atoms_added_eV": {"-4": 4.6, "0": 0.03, "+4": 5.17, "+8": 4.04, "+12": 0.0, "+16": 4.69}}}, "structure": {"about": "The superlattice's repeat, relaxed in r²SCAN, in Å. The interface is at z = 11.27, with the wire below it, and x is the wire's [10-1].", "cell": [[8.669, -5.005, 0.0], [0.0, 10.01, 0.0], [0.0, 0.0, 22.54]], "atoms": ["Al 3.434 1.086 0.640", "Al 0.554 1.093 0.640", "Al 2.000 3.584 0.640", "Sc 2.006 8.614 0.657", "Sc 7.787 -1.435 0.657", "Sc 4.863 3.588 0.657", "Al 4.892 -1.439 0.669", "Al 6.307 6.098 0.669", "Al 3.457 6.109 0.669", "Al 0.549 6.116 0.676", "Al 6.352 1.077 0.676", "Al 7.755 3.575 0.676", "Sc 1.996 1.921 3.008", "Sc 4.885 6.926 3.024", "Al 4.884 1.921 3.024", "Al 0.551 4.422 3.024", "Sc 7.775 1.921 3.024", "Al 0.552 9.429 3.024", "Al 7.776 -3.080 3.028", "Al 3.436 -0.583 3.028", "Al 3.444 4.421 3.028", "Al 6.339 -0.588 3.036", "Al 1.996 6.937 3.036", "Al 6.320 4.418 3.036", "Al 6.325 2.762 5.382", "Al 7.771 0.245 5.382", "Al 0.560 7.761 5.382", "Al 0.548 2.760 5.390", "Al 1.993 0.248 5.390", "Al 3.446 2.755 5.390", "Al 6.327 -2.245 5.395", "Al 3.437 7.755 5.395", "Al 4.891 5.257 5.395", "Sc 7.777 5.264 5.400", "Sc 4.879 0.251 5.400", "Sc 2.000 5.253 5.400", "Al 0.568 6.068 7.743", "Al 6.301 1.084 7.743", "Al 7.787 3.616 7.743", "Sc 1.974 8.557 7.759", "Sc 7.753 -1.378 7.759", "Sc 4.928 3.589 7.759", "Al 3.436 1.059 7.763", "Al 0.529 1.104 7.763", "Al 2.022 3.599 7.763", "Al 4.849 -1.418 7.764", "Al 6.347 6.125 7.764", "Al 3.461 6.061 7.764", "Sc 7.775 1.921 10.033", "Sc 1.996 1.921 10.070", "Sc 4.885 6.926 10.107", "Al 6.115 -0.438 10.191", "Al 1.979 6.668 10.191", "Al 6.562 4.538 10.191", "Al 7.797 -2.804 10.230", "Al 3.187 -0.702 10.230", "Al 3.672 4.264 10.230", "Al 4.875 1.913 10.239", "Al 0.563 4.418 10.239", "Al 0.549 9.442 10.239", "Ru 8.169 3.453 12.316", "Ru 0.236 5.818 12.316", "Ru 6.251 1.496 12.316", "Ru 3.533 2.367 12.333", "Ru 0.841 3.029 12.333", "Ru 1.614 0.367 12.333", "Ru 7.502 -3.958 12.340", "Ru 2.820 5.097 12.340", "Ru 4.334 -0.381 12.340", "Ru 5.476 4.259 12.375", "Ru 2.281 7.748 12.375", "Ru 6.900 -1.240 12.375", "Ru 4.885 6.926 12.556", "Ru 6.647 3.075 14.414", "Ru 0.670 7.325 14.414", "Ru 7.339 0.367 14.414", "Ru 0.035 -0.017 14.430", "Ru 4.654 1.192 14.430", "Ru 1.298 4.588 14.430", "Ru 3.947 3.861 14.444", "Ru 2.700 -0.739 14.444", "Ru 8.009 -2.364 14.444", "Ru 1.996 1.921 14.448", "Ru 6.008 5.739 14.489", "Ru 3.296 6.547 14.489", "Ru 5.352 -1.518 14.489", "Ru 8.247 3.450 16.471", "Ru 0.194 5.753 16.471", "Ru 6.215 1.565 16.471", "Ru 4.885 6.926 16.518", "Ru 5.535 4.229 16.519", "Ru 2.225 7.712 16.519", "Ru 6.896 -1.173 16.519", "Ru 7.599 -3.896 16.523", "Ru 2.826 4.982 16.523", "Ru 3.533 2.329 16.523", "Ru 0.874 3.049 16.523", "Ru 1.580 0.385 16.523", "Ru 4.232 -0.328 16.523", "Ru 6.722 3.172 18.533", "Ru 0.716 7.213 18.533", "Ru 7.219 0.383 18.533", "Ru 3.981 3.914 18.589", "Ru 2.729 -0.795 18.589", "Ru 7.946 -2.361 18.589", "Ru 6.015 5.798 18.593", "Ru 3.344 6.512 18.593", "Ru 5.298 -1.542 18.593", "Ru 0.113 9.886 18.629", "Ru 4.708 1.313 18.629", "Ru 1.167 4.574 18.629", "Ru 1.996 1.921 18.665", "Al 6.410 -2.282 20.696", "Al 3.428 7.845 20.696", "Al 4.818 5.204 20.696", "Al 0.632 2.825 20.705", "Al 1.895 0.288 20.705", "Al 3.461 2.650 20.705", "Al 6.252 2.611 20.840", "Al 7.939 0.257 20.840", "Al 0.465 7.900 20.840", "Sc 7.648 5.263 20.895", "Sc 4.945 0.140 20.895", "Sc 2.064 5.365 20.895"]}, "run_times": ["search for the interface's forms with the learned potentials PET-MAD-XS and PET-MAD, 3 runs (100 atoms): 493 to 712 s each on 16 vCPUs (AMD EPYC, Intel Xeon).", "r²SCAN relaxation of a bulk crystal, in our DFT code, 2 runs (2 to 4 atoms): 8 to 10 s each on 8 vCPUs (AMD EPYC).", "r²SCAN relaxation, in our DFT code, 4 runs (96 to 104 atoms): 59 to 197 s each on 16 vCPUs (AMD EPYC).", "r²SCAN relaxation, in our DFT code, 12 runs (100 to 124 atoms): 9 to 19 s each on one H200.", "anneals by molecular dynamics, and relaxations with a learned potential, and not DFT, 2 runs (100 to 112 atoms): 332 to 368 s each on one shared H100.", "r²SCAN single point, in our DFT code, 6 runs (100 to 124 atoms): 8 to 47 s each on one H200.", "search for the second interface's translation with the learned potential PET-MAD (124 atoms): 53 s on 8 vCPUs (AMD EPYC).", "r²SCAN relaxation, in our DFT code (124 atoms): 13 s on one H100.", "r²SCAN+rVV10 relaxation of a bulk crystal, in our DFT code (4 atoms): 8 s on 8 vCPUs (AMD EPYC).", "r²SCAN+rVV10 single point, in our DFT code, 3 runs (124 atoms): 31 to 45 s each on one H200.", "PBEsol relaxation of a bulk crystal, in our DFT code (4 atoms): 8 s on 8 vCPUs (AMD EPYC).", "PBEsol single point, in our DFT code, 3 runs (124 atoms): 20 to 29 s each on one H200.", "RPBE relaxation of a bulk crystal, in our DFT code (4 atoms): 8 s on 8 vCPUs (AMD EPYC).", "RPBE single point, in our DFT code, 3 runs (124 atoms): 20 to 25 s each on one H200."]}